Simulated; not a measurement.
{"formula": "LaBe3As3", "space_group": "Pnma", "property": "plasma frequency and Fermi velocity", "method": {"name": "r²SCAN", "program": "The DFT code and BoltzTraP2 26.3.1", "known_error": "In our tests on 28 metals, its plasma frequencies missed the measured ones by 13% in the median and were mostly too high, most of all in the magnets Fe and FeSn, at 1.7 and 2.6 times the measured."}, "caution": "Some of these results are doubtful; see the notes after them.", "structure": {"cell": {"a": 11.869, "b": 3.86, "c": 11.008}, "sites": [["La", "4c", 0.1628, 0.25, 0.0593], ["Be", "4c", 0.0493, 0.25, 0.7581], ["Be", "4c", 0.209, 0.25, 0.3553], ["Be", "4c", 0.4366, 0.25, 0.9628], ["As", "4c", 0.128, 0.25, 0.5597], ["As", "4c", 0.3589, 0.25, 0.7743], ["As", "4c", 0.4036, 0.25, 0.3588]], "relaxed_in": "r²SCAN", "starting_structure": "a guess, made by putting other elements into another crystal's structure, and relaxing or resizing it with learned potentials"}, "values": {"plasma_frequency_eV": null, "rms_fermi_velocity_1e5_m_per_s": null, "resistivity_times_mean_free_path_1e-16_ohm_m2": null}, "ground_state": {"method": "r²SCAN", "program": "dft", "energy_above_hull_meV_per_atom": 0, "magnetic_order": "none"}, "notes_on_the_results": {"notes": ["BoltzTraP2 interpolated the bands from 533 irreducible k-points. The sums over the Fermi surface are at 300 K, without spin–orbit coupling. The plasma frequency is Drude's, unscreened. All electrons are taken to have one mean free path λ, which isn't calculated. Correlations that make electrons heavier are left out. The figures below failed a check, so they are only a guide, and aren't given as values.", "The plasma frequency is 0.46 eV along c, 0.38 along b and 0.30 along a, with a root mean square of 0.38. The root-mean-square velocity is 2.42 × 10⁵ m/s. On their own k-mesh, these sums have 0.017 states per eV and atom at the Fermi level.", "The resistivity times λ is 626 × 10⁻¹⁶ Ω m² along c, 844 along b and 1300 along a, with a harmonic mean of 838. A product of over 999 isn't given as a value, since it is only rough, and the k-mesh's noise can make it far too low.", "With under 0.02 states per eV and atom at the Fermi level the sums are unsure, since the k-meshes may miss or misjudge such small pockets of carriers.", "The remaining notes are on the crystal's structure and ground state.", "The ground state's bands, in r²SCAN, touch or overlap only slightly, and that functional can close a real gap."]}, "run_times": {"this_property": ["r²SCAN single point with band energies, 7 runs (28 atoms, 90 k-points): from 25 s (bands at 36 k-points) to 1.8 min (bands at 533 k-points) on 16 vCPUs (Intel Xeon), summing to 7.2 min.", "BoltzTraP2, band interpolation and Boltzmann transport, 4 runs (28 atoms, 6 bands): from 1 s (36 irreducible k-points) to 2 s (533 irreducible k-points) on 4 vCPUs (AMD EPYC), summing to 5 s.", "Together these used 1.9 vCPU-hours."]}}